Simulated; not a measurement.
{"formula": "Ag7Nb(SO4)6", "space_group": "R-3", "property": "effective masses", "method": {"name": "r²SCAN without spin–orbit coupling or phonons, as the bare bands' conductivity masses, averaged over each edge's carriers at 300 K", "program": "The DFT code and BoltzTraP2 26.3.1"}, "notes": ["A carrier's mass is the harmonic mean over directions.", "The distance to the next band is the least at one k-point, among the states within 0.1 eV of the edge.", "A density-of-states mass gives the effective density of states at 300 K, and can lie under the conductivity mass where a band isn't parabolic.", "Coordinates of k are in the reciprocal axes of the conventional cell.", "The remaining notes are on the crystal's structure and ground state.", "r²SCAN puts Cu's and Ag's filled d levels too high, so such a compound's gap is typically 0.8 to 1.5 eV too narrow, and can close."], "caution": "Some of these results are doubtful; see the notes after them.", "structure": {"cell": {"a": 14.078, "c": 9.073}, "sites": [["Ag", "3a", 0, 0, 0], ["Ag", "18f", 0.0558, 0.4509, 0.7882], ["Nb", "3b", 0, 0, 0.5], ["S", "18f", 0.0259, 0.1976, 0.7304], ["O", "18f", 0.014, 0.7296, 0.318], ["O", "18f", 0.0165, 0.8496, 0.1226], ["O", "18f", 0.0274, 0.9013, 0.377], ["O", "18f", 0.0878, 0.5655, 0.3866]], "relaxed_in": "r²SCAN", "starting_structure": "a guess, made by putting other elements into another crystal's structure, and relaxing or resizing it with learned potentials"}, "values": {"electron_mass_mₑ": 41, "electron_masses_by_direction_mₑ": {"in the ab plane": 44, "along c": 37}, "electron_density_of_states_mass_mₑ": 17, "effective_density_of_conduction_states_at_300_K_per_cm3": 1.8e+21, "conduction_bottom_at": "zone-boundary point k = (0, 1, 0.5)", "distance_to_the_next_conduction_band_eV": 0.0, "hole_mass_mₑ": 8.1, "hole_masses_by_direction_mₑ": {"in the ab plane": 8.0, "along c": 8.3}, "hole_density_of_states_mass_mₑ": 14, "effective_density_of_valence_states_at_300_K_per_cm3": 1.3e+21, "valence_top_at": "near k = (0.94, −0.11, 0.27)", "distance_to_the_next_valence_band_eV": 0.0}, "ground_state": {"method": "r²SCAN", "program": "dft", "energy_above_hull_meV_per_atom": 0, "magnetic_order": "none"}, "notes_on_the_results": {"notes": ["Two bands meet at the conduction bottom, to within 5 meV."], "on_the_method": {"known_error": "We have no test on bands as narrow as its electrons' and holes', whose masses depend strongly on the functional, and whose real carriers often hop as small polarons."}}, "run_times": {"this_property": ["r²SCAN single point with band energies, 5 runs (38 atoms, 3×3×3 k-mesh): from 12 s (bands at 23 k-points) to 77 s (bands at 320 k-points) on 16 vCPUs (AMD EPYC), summing to 3.8 min.", "r²SCAN single point with band energies (38 atoms, 3×3×3 k-mesh, bands at 1 k-point): 19 s on 4 vCPUs (AMD EPYC).", "BoltzTraP2, band interpolation and Boltzmann transport (38 atoms, 11 bands, 199 irreducible k-points): 6 s on 4 vCPUs (AMD EPYC).", "Together these used 63 vCPU-minutes."]}}